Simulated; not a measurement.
{"series": "Adsorption of the chlorosilanes on Cu(100), with half a layer of Cl in fourfold hollows (c(2×2))", "what_changes": "the number of Cl", "about": "These values are gathered from the members' own records, and the series may have further members that aren't given here. A pair of members is compared in the methods that have both. The methods disagree on it if two put it in opposite orders, each by more than any stated margin, and it's otherwise too close to tell if one is within that margin. Signs are counted likewise. A percentage is null where the mean size is within the margin. Agreement between methods doesn't show that they're right.", "quantities": [{"quantity": "adsorption energy, in eV", "methods_and_checks": ["Plane-wave PAW DFT, with one adsorbate in a periodic slab's cell. A learned potential proposed the poses, r²SCAN+rVV10 relaxed the best, and the other functionals took its lowest structure, which they relaxed again on metals and left as it was elsewhere, so another form may be lower in them. Each value is for the lowest structure found in which the adsorbate stays whole, counted from the clean slab and the free adsorbate, and is negative for binding. A member that reacted in every start, or in effect in its lowest structure, is missing. Reactions weren't searched for and no barrier was calculated, so a member with no remark on a lower product may be only metastable too. Members can also differ in their cell, as each one's coverage shows, and unlike surfaces in their slab's thickness and in how fully they're ended."], "members": [{"member": "SiH4", "note": "1.0 per nm²; no bond to the surface; its class is unchecked against measurements", "r²SCAN+rVV10": -0.17, "rev-vdW-DF2": -0.16, "vdW-DF2": -0.18}, {"member": "SiH2Cl2", "note": "1.0 per nm²; no bond to the surface; its class is unchecked against measurements", "r²SCAN+rVV10": -0.32, "rev-vdW-DF2": -0.29, "vdW-DF2": -0.33}, {"member": "SiCl4", "note": "1.0 per nm²; no bond to the surface; its class is unchecked against measurements", "r²SCAN+rVV10": -0.37, "rev-vdW-DF2": -0.33, "vdW-DF2": -0.36}], "agreement": {"margin": 0.05, "all methods": {"on_each_member's_sign": {"agree": 3, "disagree": 0}, "on_each_pair's_order": {"agree": 2, "disagree": 0, "too_close_to_tell": 1}}, "rev-vdW-DF2 against r²SCAN+rVV10": {"on_each_member's_sign": {"agree": 3, "disagree": 0}, "on_each_pair's_order": {"agree": 2, "disagree": 0, "too_close_to_tell": 1}, "mean_difference": 0.0267, "mean_absolute_difference_as_percent_of_the_mean_size": 9.3, "mean_absolute_difference_in_changes_between_members_as_percent_of_their_mean_size": 15.0}, "vdW-DF2 against r²SCAN+rVV10": {"on_each_member's_sign": {"agree": 3, "disagree": 0}, "on_each_pair's_order": {"agree": 2, "disagree": 0, "too_close_to_tell": 1}, "mean_difference": -0.00333, "mean_absolute_difference_as_percent_of_the_mean_size": 3.5, "mean_absolute_difference_in_changes_between_members_as_percent_of_their_mean_size": 10.0}}}]}